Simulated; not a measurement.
{"material": "Pm-3m NiAl(110) on P2₁/m In₆S₇(100)", "family": "metals on semiconductors and insulators", "design": {"substrate": "In6S7", "film": "NiAl", "fit": 1}, "method": "One abrupt interface between two stoichiometric slabs in vacuum, at 0 K, with the film strained to the substrate. Indices are on the axes of each space group's standard setting. Each crystal was relaxed beforehand in r²SCAN+rVV10 in VASP. The learned potential PET-MAD ranked its faces and endings, and with D3 chose the arrangement, and but for magnetic metals and some other magnets set the film's thinning and inner displacements and each slab's far face, which DFT holds as they are. r²SCAN+rVV10 in our DFT code (PAW, 480 eV, dipole correction) relaxed up to 6 Å on each side of the interface, and the same atoms of each slab alone, for up to three pairs of endings. The values are those of the pair with the highest work of separation less the cost of its two cuts, which is the potential's less what the bare slabs gain in DFT. Band edges are those of the unstrained bulk crystals in HSE06, plus any spin–orbit shift from r²SCAN in VASP, lined up by the atoms' potentials in each slab's middle, and followed to the interface along any field there.", "check_against_measurements": {"summary": "The barriers were compared with published measurements on 249 pairs, whatever face was measured and with a pair's two barriers related by its measured gap, and were 0.45 eV off for electrons and 0.53 for holes (root mean square), with the largest misses on wide gaps. Their differences between two substrates under one metal beat predicting none, though for electrons only narrowly without the gaps of over 5 eV, but those between two metals on one substrate didn't: they were 0.44 eV off against 0.38, though 70% of those measured at 0.2 eV or more had the right sign. The works were compared with those of 62 pairs, mostly from liquid drops on ceramics or glass and then raised by 28% (the median by which the solid metals' calculated surface energies exceed their liquids' measured surface tensions), and were 0.76 J/m² too high on average, most of all on nitrides, SiC and diamond, and their differences were worse than predicting none (1.04 against 0.54 J/m²). The dipole is unchecked. Where two metals' barriers were calculated to differ by 0.65 eV or more, the measured difference was typically a third of that, so a ranking of metals is the calculation's, and may not hold in real contacts. The 25 electron barriers that were calculated at 0.6 eV or less, with 1.5 eV or more for holes, were 0.5 eV too low on average. About a fifth of the library was added after this comparison: most of its magnets, ordered alloys and semimetals, every crystal of over 24 atoms, and those with Pr, Nd or a noble gas. Eleven electron barriers with those metals, seven of them Cr's, were then 0.77 eV off, or 0.43 without Cr on BN, which was 2.2 eV too low. Three more were stopped unfinished.", "properties": {"electron barrier": {"bar": "missed, with an error in a change of substrate of 0.63 eV, against a bar of 0.40 and 1.31 for predicting no change", "least_change_taken_as_resolved": "0.65 eV"}, "hole barrier": {"bar": "missed, with an error in a change of substrate of 0.80 eV, against a bar of 0.40 and 1.71 for predicting no change", "least_change_taken_as_resolved": "0.8 eV"}}, "failed": {"a barrier's change between two metals on one substrate": "an error of 0.44 eV, against a bar of 0.40 and 0.38 for predicting no change", "work of separation": "an error in a change of 1.04 J/m², against a bar of 0.45 and 0.54 for predicting no change"}}, "known_limit": "Against measurements of liquid metals on crystals with a gap, this method's works of separation did worse than predicting no change. They are those of ideal, clean faces, and can be many times the measured ones, above all on diamond, SiC and nitrides.", "warnings": ["Only those faces of In₆S₇ that have small cells were tried, so it may have one of lower energy.", "Nothing tests how far the two crystals would react in time, or whether this interface could be grown. Other faces, endings or oxygen contents can give very different values."], "caution": "Some of these results are doubtful; see the notes after them.", "substrate": {"formula": "In6S7", "space_group": "P2_1/m", "lattice_lengths_A": [9.13, 3.886, 17.212], "face": "(100)", "cells_in_the_ending": 1, "outer_planes_before_relaxing": "In, S₂ at 0.7 Å, In₂ at 1.7 Å, S₂ at 2.6 Å", "on_the_relaxed_bare_face": "each element's outermost atom lies at a depth of 0.0 Å for S and 0.6 Å for In", "hse06_gap_eV": 0.71, "r2scan_rvv10_gap_without_spin_orbit_coupling_eV": 0.34, "spin_orbit_coupling_included": true, "bare_ionisation_energy_eV": 5.24, "bare_electron_affinity_eV": 4.54}, "film": {"formula": "NiAl", "space_group": "Pm-3m", "lattice_lengths_A": [2.857, 2.857, 2.857], "face": "(110)", "cells_in_the_ending": 1, "outer_planes_before_relaxing": "NiAl, NiAl at 2.0 Å", "on_the_relaxed_bare_face": "each element's outermost atom lies at a depth of 0.0 Å for Al and 0.2 Å for Ni", "note": "The lattice lengths are the unstrained crystal's, and the bare levels the strained film's.", "bare_work_function_eV": 4.85}, "fit": "6 cells of NiAl(110) on 1 of In₆S₇(100), with [1-10] along [010], in 66.9 Å² and 150 atoms; the film is strained by +0.4% and −3.8% in the plane and +0.3% along its normal", "values": {"electron_barrier_eV": 0.14, "hole_barrier_eV": 0.56, "work_of_separation_J_per_m2": 1.41, "shortest_distance_across_A": 2.23, "interface_dipole_eV": 0.18}, "standard_errors": {"electron_barrier_eV": 0.2, "hole_barrier_eV": 0.2, "interface_dipole_eV": 0.2}, "definitions": {"electron_barrier_eV": "The substrate's conduction edge less the Fermi level.", "hole_barrier_eV": "The Fermi level less the substrate's valence edge.", "work_of_separation_J_per_m2": "The energy to part the interface into two relaxed slabs, with the film still strained.", "shortest_distance_across_A": "The shortest distance between an atom of the substrate and one of the film.", "interface_dipole_eV": "How far joining raises the film's levels against the substrate's, from where a common vacuum level puts them.", "standard_errors": "Rough allowances for tied endings, a field in a slab, charge in r²SCAN's bands or a semimetal's gap on the k-mesh. They aren't statistical, and leave out the method's own error."}, "search": ["the learned potential PET-MAD, with D3's dispersion, relaxed 30 placings of 3 pairs of endings, and has a work of separation of 1.44 J/m² for this one", "In₆S₇ ends, before relaxing and in one cell of its face, in In, S₂ at 0.7 Å, In₂ at 1.7 Å, S₂ at 2.6 Å", "NiAl ends, before relaxing and in one cell of its face, in NiAl, NiAl at 2.0 Å"], "other_endings": ["in the same DFT with In₆S₇ ending in InS₂, In₂ at 1.1 Å, S₂ at 2.0 Å, InS₂ at 2.7 Å, which ranks 0.13 J/m² behind: electron barrier −0.03 eV, hole barrier 0.73 eV, dipole +0.68 eV and work of separation 1.34 J/m², with a bare ionisation energy of 4.91 eV for In₆S₇ and Ni–S nearest across (its joined cell's furthest atom, of In, moved 1.10 Å; less sure, for charge in r²SCAN's own bands and a negative barrier)", "in the same DFT with In₆S₇ ending in S, InS at 0.8 Å, In₂ at 1.9 Å, S₂ at 2.8 Å (the cut goes through a plane of InS₂, and leaves it partly filled, with S), which ranks 0.37 J/m² behind: electron barrier 0.46 eV, hole barrier 0.25 eV, dipole −0.40 eV and work of separation 1.04 J/m², with a bare ionisation energy of 5.50 eV for In₆S₇ and Ni–S nearest across (its joined cell's furthest atom, of In, moved 2.52 Å; less sure, for a rearranged joined cell and the start of a reaction or of mixing)"], "bonding": "shortest distance across 2.23 Å (Ni–S, the film's atom first); contacts within 1.17 times their covalent radii and 0.7 Å of both atoms' shortest: Ni–S 6.0 per nm² at 2.23–2.30 Å, Al–S 6.0 per nm² at 2.45–2.50 Å, Ni–In 3.0 per nm² at 2.46–2.55 Å, Al–In 1.5 per nm² at 2.86 Å", "structure": {"cell_A": [[3.886, 0.0, 0.0], [0.0, 17.212, 0.0], [0.0, 0.0, 51.84]], "symbols": "In S S In In S S In S S S In In In In S S S In S S In In S S In In S S In In S S In S S S In In In In S S S In S S In In S S In In S S In In S S In S S S In In In In S S S In S S In In S S In Ni Al Ni Al Ni Al Ni Al Ni Al Ni Al Ni Al Ni Al Ni Al Ni Al Ni Al Ni Al Ni Al Ni Al Ni Al Ni Al Ni Al Ni Al Ni Al Ni Al Ni Al Ni Al Ni Al Ni Al Ni Al Ni Al Ni Al Ni Al Ni Al Ni Al Ni Al Ni Al Ni Al Ni Al Ni Al Ni Al", "substrate_atoms": 78, "positions_from_the_learned_potential_A": [[2.75, 1.84, 7.22], [2.26, 5.09, 6.71], [2.96, 14.37, 7.33], [2.92, 12.34, 8.58], [0.33, 5.2, 8.18], [2.92, 9.79, 8.72], [1.03, 0.16, 9.09], [2.95, 15.68, 9.42], [3.18, 3.33, 9.7], [0.98, 12.49, 10.16], [0.86, 6.58, 10.19], [0.98, 9.93, 10.39], [0.98, 1.92, 11.04], [2.84, 5.45, 11.53], [2.92, 14.37, 11.9], [2.91, 0.89, 12.33], [2.91, 11.96, 12.76], [0.97, 4.01, 12.79], [0.97, 8.78, 12.92], [2.91, 7.22, 13.45], [0.97, 14.93, 13.48], [2.91, 2.61, 14.2], [0.97, 12.51, 14.46], [0.97, 9.98, 15.24], [0.97, 1.33, 15.42], [2.91, 16.22, 15.47], [0.97, 6.64, 16.03], [2.91, 4.32, 16.08], [2.91, 12.89, 16.26], [2.91, 10.36, 17.04], [0.97, 3.04, 17.29], [2.91, 7.93, 18.02], [0.97, 15.64, 18.05], [2.91, 14.09, 18.58], [2.91, 1.64, 18.7], [0.97, 10.9, 18.74], [0.97, 4.76, 19.17], [0.97, 8.52, 19.62], [0.97, 0.13, 20.01], [2.91, 3.64, 20.42], [2.91, 12.46, 20.81], [2.91, 16.22, 21.26], [2.91, 10.08, 21.69], [0.97, 2.12, 21.73], [0.97, 6.89, 21.85], [2.91, 5.34, 22.38], [0.97, 13.05, 22.41], [2.91, 0.73, 23.14], [0.97, 10.62, 23.39], [0.97, 8.09, 24.18], [0.97, 16.66, 24.36], [2.91, 14.34, 24.41], [0.97, 4.76, 24.96], [2.91, 2.43, 25.01], [2.91, 11.0, 25.19], [2.91, 8.47, 25.98], [0.97, 1.16, 26.23], [2.91, 6.05, 26.95], [0.97, 13.76, 26.99], [2.91, 12.2, 27.52], [2.91, 16.97, 27.64], [0.97, 9.02, 27.67], [0.98, 2.96, 28.07], [0.97, 6.67, 28.47], [0.97, 15.44, 28.92], [2.92, 1.8, 29.26], [2.91, 10.69, 29.87], [2.91, 14.47, 30.25], [2.91, 8.29, 31.08], [0.97, 0.51, 30.72], [0.98, 5.26, 30.83], [2.92, 3.54, 31.3], [0.97, 11.39, 31.31], [2.92, 16.2, 32.17], [0.97, 9.16, 32.57], [0.98, 5.65, 33.41], [0.96, 14.16, 33.39], [0.98, 2.14, 32.78], [2.93, 15.64, 44.95], [0.98, 17.08, 45.13], [0.98, 15.64, 42.98], [2.93, 17.08, 43.03], [2.93, 15.64, 41.0], [0.98, 17.08, 41.0], [0.98, 15.63, 38.99], [2.93, 17.06, 38.99], [2.93, 15.61, 36.92], [0.98, 17.06, 37.01], [0.99, 15.72, 35.07], [2.93, 17.1, 34.82], [2.93, 1.3, 44.95], [0.98, 2.73, 45.13], [0.98, 1.3, 42.98], [2.93, 2.73, 43.03], [2.93, 1.3, 41.0], [0.98, 2.73, 41.0], [0.98, 1.3, 38.99], [2.93, 2.75, 38.97], [2.93, 1.28, 37.02], [0.98, 2.75, 37.01], [0.98, 1.28, 35.1], [2.93, 2.66, 35.04], [2.93, 4.17, 44.95], [0.98, 5.6, 45.13], [0.98, 4.17, 42.98], [2.93, 5.6, 43.03], [2.93, 4.17, 41.0], [0.98, 5.6, 41.0], [0.98, 4.19, 38.97], [2.93, 5.61, 38.96], [2.93, 4.24, 36.88], [0.98, 5.62, 36.91], [0.98, 3.96, 34.89], [2.93, 5.62, 34.86], [2.93, 7.04, 44.95], [0.98, 8.47, 45.13], [0.98, 7.03, 42.98], [2.93, 8.47, 43.03], [2.93, 7.03, 41.0], [0.98, 8.47, 41.0], [0.98, 7.02, 38.98], [2.93, 8.45, 38.98], [2.93, 7.02, 36.87], [0.98, 8.48, 37.0], [0.98, 7.3, 34.89], [2.93, 8.58, 34.96], [2.93, 9.9, 44.95], [0.98, 11.34, 45.13], [0.98, 9.9, 42.98], [2.93, 11.34, 43.03], [2.93, 9.9, 41.0], [0.98, 11.34, 41.0], [0.99, 9.9, 39.0], [2.93, 11.35, 39.0], [2.93, 9.9, 37.04], [0.98, 11.33, 37.01], [0.98, 9.93, 35.02], [2.93, 11.31, 34.93], [2.93, 12.77, 44.95], [0.98, 14.21, 45.13], [0.98, 12.77, 42.98], [2.93, 14.21, 43.03], [2.93, 12.77, 41.0], [0.98, 14.21, 41.0], [0.98, 12.78, 38.99], [2.93, 14.21, 38.98], [2.93, 12.79, 36.96], [0.98, 14.19, 36.98], [0.99, 12.63, 35.04], [2.92, 14.17, 34.88]], "relaxed_positions_A": [[2.75, 1.84, 7.22], [2.26, 5.09, 6.71], [2.96, 14.37, 7.33], [2.92, 12.34, 8.58], [0.33, 5.2, 8.18], [2.92, 9.79, 8.72], [1.03, 0.16, 9.09], [2.95, 15.68, 9.42], [3.18, 3.33, 9.7], [0.98, 12.49, 10.16], [0.86, 6.58, 10.19], [0.98, 9.93, 10.39], [0.98, 1.92, 11.04], [2.84, 5.45, 11.53], [2.92, 14.37, 11.9], [2.91, 0.89, 12.33], [2.91, 11.96, 12.76], [0.97, 4.01, 12.79], [0.97, 8.78, 12.92], [2.91, 7.22, 13.45], [0.97, 14.93, 13.48], [2.91, 2.61, 14.2], [0.97, 12.51, 14.46], [0.97, 9.98, 15.24], [0.97, 1.33, 15.42], [2.91, 16.22, 15.47], [0.97, 6.64, 16.03], [2.91, 4.32, 16.08], [2.91, 12.89, 16.26], [2.91, 10.36, 17.04], [0.97, 3.04, 17.29], [2.91, 7.93, 18.02], [0.97, 15.64, 18.05], [2.91, 14.09, 18.58], [2.91, 1.64, 18.7], [0.97, 10.9, 18.74], [0.97, 4.76, 19.17], [0.97, 8.52, 19.62], [0.97, 0.13, 20.01], [2.91, 3.64, 20.42], [2.91, 12.46, 20.81], [2.91, 16.22, 21.26], [2.91, 10.08, 21.69], [0.97, 2.12, 21.73], [0.97, 6.89, 21.85], [2.91, 5.34, 22.38], [0.97, 13.05, 22.41], [2.91, 0.73, 23.14], [0.97, 10.62, 23.39], [0.97, 8.09, 24.18], [0.97, 16.66, 24.36], [2.91, 14.34, 24.41], [0.97, 4.76, 24.96], [2.91, 2.43, 25.01], [2.91, 11.0, 25.19], [2.91, 8.47, 25.98], [0.97, 1.16, 26.23], [2.91, 6.05, 26.95], [0.97, 13.76, 26.99], [2.91, 12.2, 27.52], [2.91, 16.97, 27.64], [0.97, 9.02, 27.67], [0.97, 2.95, 28.08], [0.97, 6.66, 28.48], [0.97, 15.43, 28.93], [2.92, 1.78, 29.27], [2.92, 10.67, 29.85], [2.91, 14.41, 30.2], [2.92, 8.29, 31.1], [0.97, 0.45, 30.66], [0.98, 5.25, 30.85], [2.92, 3.48, 31.31], [0.97, 11.4, 31.26], [2.91, 16.11, 32.16], [0.98, 9.21, 32.59], [0.98, 5.65, 33.4], [0.97, 14.18, 33.36], [0.98, 2.06, 32.77], [2.92, 15.66, 45.02], [0.98, 17.09, 45.2], [0.98, 15.66, 43.05], [2.92, 17.09, 43.1], [2.93, 15.66, 41.07], [0.98, 17.09, 41.07], [0.98, 15.64, 39.04], [2.93, 17.07, 39.04], [2.93, 15.64, 36.95], [0.98, 17.07, 37.04], [0.99, 15.7, 35.09], [2.93, 17.11, 34.84], [2.92, 1.31, 45.02], [0.98, 2.75, 45.2], [0.98, 1.31, 43.05], [2.92, 2.75, 43.1], [2.93, 1.31, 41.07], [0.98, 2.75, 41.07], [0.98, 1.31, 39.04], [2.93, 2.76, 39.02], [2.93, 1.28, 37.03], [0.98, 2.76, 37.05], [0.98, 1.29, 35.11], [2.92, 2.69, 35.08], [2.92, 4.18, 45.02], [0.98, 5.62, 45.2], [0.98, 4.18, 43.05], [2.92, 5.62, 43.1], [2.93, 4.18, 41.07], [0.98, 5.62, 41.07], [0.98, 4.21, 39.03], [2.93, 5.63, 39.01], [2.93, 4.24, 36.94], [0.98, 5.64, 36.97], [0.98, 4.03, 34.96], [2.92, 5.63, 34.9], [2.92, 7.05, 45.02], [0.98, 8.49, 45.2], [0.98, 7.05, 43.05], [2.92, 8.49, 43.1], [2.93, 7.05, 41.07], [0.98, 8.49, 41.07], [0.98, 7.04, 39.03], [2.93, 8.47, 39.03], [2.93, 7.04, 36.91], [0.98, 8.49, 37.03], [0.98, 7.26, 34.95], [2.92, 8.58, 35.0], [2.92, 9.92, 45.02], [0.98, 11.36, 45.2], [0.98, 9.92, 43.05], [2.92, 11.36, 43.1], [2.93, 9.92, 41.07], [0.98, 11.35, 41.07], [0.98, 9.91, 39.05], [2.93, 11.37, 39.04], [2.93, 9.92, 37.03], [0.98, 11.35, 37.03], [0.98, 9.93, 35.04], [2.92, 11.33, 34.93], [2.92, 12.79, 45.02], [0.98, 14.22, 45.2], [0.98, 12.79, 43.05], [2.92, 14.22, 43.1], [2.93, 12.79, 41.07], [0.98, 14.22, 41.07], [0.98, 12.8, 39.03], [2.93, 14.22, 39.03], [2.93, 12.8, 36.98], [0.98, 14.21, 37.02], [0.98, 12.69, 35.07], [2.92, 14.19, 34.91]], "largest_force_eV_per_A": 0.015}, "notes_on_the_results": {"warnings": ["The Fermi level has reached r²SCAN's own conduction band, whose carriers hold it back, so the barriers are less sure. The edges are read just behind the relaxed atoms.", "The joined cell has rearranged, moving an atom of In in In₆S₇ by 1.4 Å, and another search could end elsewhere.", "The crystals have begun to react or mix, and the values include that. These atoms have lost at least half of their shortest bonds to their own crystal, and are bonded to the other: 1 S of In₆S₇ (from In to Ni).", "Alone, the slab of In₆S₇ has rearranged, moving an atom of S by 1.4 Å. Its bare levels are that slab's, and the work is measured against it."]}, "run_times": ["structure search with the learned potential PET-MAD and D3 (150 atoms): 505 s on 16 vCPUs (AMD EPYC).", "r²SCAN+rVV10 potentials and edges of a bulk crystal in our DFT code (26 atoms): 20 s on 16 vCPUs (AMD EPYC).", "HSE06 band edges of a bulk crystal in our DFT code (26 atoms): 10 s on 60 vCPUs (AMD EPYC).", "r²SCAN+rVV10 relaxation of a slab in our DFT code, 7 runs (72 to 150 atoms): 55 to 1,000 s each on 16 vCPUs (AMD EPYC, Intel Xeon).", "r²SCAN+rVV10 single point of a slab in our DFT code, 7 runs (72 to 150 atoms): 25 to 524 s each on 16 vCPUs (AMD EPYC, Intel Xeon)."]}